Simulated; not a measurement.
{"series": "The 180° wall on (10-10), the zigzag inversion boundary IDB*, in AlN, with Be in place of Al, with a charge of −1, at (0.333, 0.667, 0) of the non-polar parent's cell", "what_changes": "the cell's width", "about": "These values are gathered from the members' own records, and the series may have further members that aren't given here. A pair of members is compared in the methods that have both. The methods disagree on it if two put it in opposite orders, each by more than any stated margin, and it's otherwise too close to tell if one is within that margin. Signs are counted likewise. A percentage is null where the mean size is within the margin. Agreement between methods doesn't show that they're right.", "quantities": [{"quantity": "the defect's binding energy to the wall, in eV", "methods_and_checks": ["Plane-wave PAW DFT at 0 K in the DFT code. The structures are r²SCAN+rVV10's, and the other methods are single points on those, scaled to their own lattices. No measured binding energy was found. In cells of 1.5 to 2.25 times the area, those of 54 cases in wurtzites changed on average by 7% of their mean size (one more took another form), three in PbTiO₃ by 27% and nine in HfO₂ by 23%."], "members": [{"member": "one defect to 93 Å²", "r²SCAN+rVV10": 0.159, "r²SCAN": 0.16, "PBEsol": 0.143, "LDA": 0.147, "HSE06": 0.157}, {"member": "one defect to 185 Å²", "r²SCAN+rVV10": 0.16, "r²SCAN": 0.161, "PBEsol": 0.145, "LDA": 0.149, "HSE06": 0.158}], "agreement": {"margin": 0.02, "all methods": {"on_each_member's_sign": {"agree": 2, "disagree": 0}, "on_each_pair's_order": {"agree": 0, "disagree": 0, "too_close_to_tell": 1}}, "r²SCAN against r²SCAN+rVV10": {"on_each_member's_sign": {"agree": 2, "disagree": 0}, "on_each_pair's_order": {"agree": 0, "disagree": 0, "too_close_to_tell": 1}, "mean_difference": 0.001, "mean_absolute_difference_as_percent_of_the_mean_size": 0.6, "mean_absolute_difference_in_changes_between_members_as_percent_of_their_mean_size": null}, "PBEsol against r²SCAN+rVV10": {"on_each_member's_sign": {"agree": 2, "disagree": 0}, "on_each_pair's_order": {"agree": 0, "disagree": 0, "too_close_to_tell": 1}, "mean_difference": -0.0155, "mean_absolute_difference_as_percent_of_the_mean_size": 9.7, "mean_absolute_difference_in_changes_between_members_as_percent_of_their_mean_size": null}, "LDA against r²SCAN+rVV10": {"on_each_member's_sign": {"agree": 2, "disagree": 0}, "on_each_pair's_order": {"agree": 0, "disagree": 0, "too_close_to_tell": 1}, "mean_difference": -0.0115, "mean_absolute_difference_as_percent_of_the_mean_size": 7.2, "mean_absolute_difference_in_changes_between_members_as_percent_of_their_mean_size": null}, "HSE06 against r²SCAN+rVV10": {"on_each_member's_sign": {"agree": 2, "disagree": 0}, "on_each_pair's_order": {"agree": 0, "disagree": 0, "too_close_to_tell": 1}, "mean_difference": -0.002, "mean_absolute_difference_as_percent_of_the_mean_size": 1.3, "mean_absolute_difference_in_changes_between_members_as_percent_of_their_mean_size": null}}}, {"quantity": "the barrier of the step through the defect, as the mean of its two directions, less the clean wall's, in eV", "methods_and_checks": ["Plane-wave PAW DFT at 0 K in the DFT code. The structures are r²SCAN+rVV10's, and the other methods are single points on those, scaled to their own lattices. These barriers are for a periodic cell, and none has been checked against a measurement. In AlN eight defects' effects on one changed by 100% of their mean size, on average, in a cell of twice the area. The wall was held flat, so that all the rows of atoms in one plane reverse together. A wall that moves row by row meets lower barriers."], "members": [{"member": "one defect to 93 Å²", "r²SCAN+rVV10": -0.241, "r²SCAN": -0.246, "PBEsol": -0.207, "LDA": -0.228, "HSE06": -0.239}, {"member": "one defect to 185 Å²", "r²SCAN+rVV10": -0.495, "r²SCAN": -0.502, "PBEsol": -0.446, "LDA": -0.468, "HSE06": -0.498}], "agreement": {"margin": 0.02, "all methods": {"on_each_member's_sign": {"agree": 2, "disagree": 0}, "on_each_pair's_order": {"agree": 1, "disagree": 0}}, "r²SCAN against r²SCAN+rVV10": {"on_each_member's_sign": {"agree": 2, "disagree": 0}, "on_each_pair's_order": {"agree": 1, "disagree": 0}, "mean_difference": -0.006, "mean_absolute_difference_as_percent_of_the_mean_size": 1.6, "mean_absolute_difference_in_changes_between_members_as_percent_of_their_mean_size": 0.8}, "PBEsol against r²SCAN+rVV10": {"on_each_member's_sign": {"agree": 2, "disagree": 0}, "on_each_pair's_order": {"agree": 1, "disagree": 0}, "mean_difference": 0.0415, "mean_absolute_difference_as_percent_of_the_mean_size": 11.3, "mean_absolute_difference_in_changes_between_members_as_percent_of_their_mean_size": 5.9}, "LDA against r²SCAN+rVV10": {"on_each_member's_sign": {"agree": 2, "disagree": 0}, "on_each_pair's_order": {"agree": 1, "disagree": 0}, "mean_difference": 0.02, "mean_absolute_difference_as_percent_of_the_mean_size": 5.4, "mean_absolute_difference_in_changes_between_members_as_percent_of_their_mean_size": 5.5}, "HSE06 against r²SCAN+rVV10": {"on_each_member's_sign": {"agree": 2, "disagree": 0}, "on_each_pair's_order": {"agree": 1, "disagree": 0}, "mean_difference": -0.0005, "mean_absolute_difference_as_percent_of_the_mean_size": 0.7, "mean_absolute_difference_in_changes_between_members_as_percent_of_their_mean_size": 2.0}}}, {"quantity": "the highest climb to pass the defect, in the harder direction, less the clean wall's barrier, in eV", "methods_and_checks": ["Plane-wave PAW DFT at 0 K in the DFT code. The structures are r²SCAN+rVV10's, and the other methods are single points on those, scaled to their own lattices. These barriers are for a periodic cell, and none has been checked against a measurement. In AlN eight defects' effects on one changed by 100% of their mean size, on average, in a cell of twice the area. The wall was held flat, so that all the rows of atoms in one plane reverse together. A wall that moves row by row meets lower barriers."], "members": [{"member": "one defect to 93 Å²", "r²SCAN+rVV10": 0.159, "r²SCAN": 0.16, "PBEsol": 0.143, "LDA": 0.147, "HSE06": 0.157}, {"member": "one defect to 185 Å²", "r²SCAN+rVV10": 0.161, "r²SCAN": 0.161, "PBEsol": 0.145, "LDA": 0.149, "HSE06": 0.158}], "agreement": {"margin": 0.02, "all methods": {"on_each_member's_sign": {"agree": 2, "disagree": 0}, "on_each_pair's_order": {"agree": 0, "disagree": 0, "too_close_to_tell": 1}}, "r²SCAN against r²SCAN+rVV10": {"on_each_member's_sign": {"agree": 2, "disagree": 0}, "on_each_pair's_order": {"agree": 0, "disagree": 0, "too_close_to_tell": 1}, "mean_difference": 0.0005, "mean_absolute_difference_as_percent_of_the_mean_size": 0.3, "mean_absolute_difference_in_changes_between_members_as_percent_of_their_mean_size": null}, "PBEsol against r²SCAN+rVV10": {"on_each_member's_sign": {"agree": 2, "disagree": 0}, "on_each_pair's_order": {"agree": 0, "disagree": 0, "too_close_to_tell": 1}, "mean_difference": -0.016, "mean_absolute_difference_as_percent_of_the_mean_size": 10.0, "mean_absolute_difference_in_changes_between_members_as_percent_of_their_mean_size": null}, "LDA against r²SCAN+rVV10": {"on_each_member's_sign": {"agree": 2, "disagree": 0}, "on_each_pair's_order": {"agree": 0, "disagree": 0, "too_close_to_tell": 1}, "mean_difference": -0.012, "mean_absolute_difference_as_percent_of_the_mean_size": 7.5, "mean_absolute_difference_in_changes_between_members_as_percent_of_their_mean_size": null}, "HSE06 against r²SCAN+rVV10": {"on_each_member's_sign": {"agree": 2, "disagree": 0}, "on_each_pair's_order": {"agree": 0, "disagree": 0, "too_close_to_tell": 1}, "mean_difference": -0.0025, "mean_absolute_difference_as_percent_of_the_mean_size": 1.6, "mean_absolute_difference_in_changes_between_members_as_percent_of_their_mean_size": null}}}]}